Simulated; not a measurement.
{"property": "segregation of a dopant, solute or vacancy to a planar fault", "host": "Al3Sc", "host_structure": "L1₂", "fault": "coherent twin boundary on (1 1 1)", "guest": "Ni on a site of Sc", "series": ["Guests on sites of Sc at the coherent twin boundary on (1 1 1) in L1₂ Al3Sc"], "definition": "A segregation energy is that of the cell with the guest at a site, less that with it at the reference, 7.1 Å from the fault's middle. A negative one means that the fault binds the guest. The crystal is mirrored across the boundary.", "method": "r²SCAN in VASP 6.6.1, with plane waves and PAW, in a fixed periodic cell of 168 sites, in which the faults lie 16 Å apart and the guest 10.0 Å from its images. The learned potential PET-MAD, which knows no charge, relaxed 12 starts, with the guest or its neighbours pushed off each site. r²SCAN relaxed every atom, from each ideal site and from a form off it, with no shake to break a start's symmetry. It took the PAW files Sc_sv, Al and Ni, and our own optimiser moved the atoms. Any Bader charges are critic2's, on VASP's grid, and any moments are within the PAW spheres. The plane waves had a cutoff of 350 eV, with Gaussian smearing of 0.2 eV, and energies are taken to zero width. It was relaxed on 3×3×1 k-points, and its energy is on 7×7×2. Each final structure was run with and without spin, on the coarser mesh, and the lower state kept. PBEsol and RPBE repeated the main sites as single points on r²SCAN's structures, at 350 and 350 eV. The structures were scaled by 0.997 for PBEsol and 1.012 for RPBE, which brings the pure host to that functional's own volume. There is no spin–orbit coupling, and no vibration or temperature. Neighbours are listed out to 3.52 Å, or to 1.22 times the nearest one's distance if that is more. The clean fault's and the perfect crystal's values are from smaller cells, with their own meshes and cutoffs.", "known_errors": "These segregation energies haven't been checked against measurements. Wider or longer cells, or denser k-meshes, moved the energies of ten substitutional solutes in nonmagnetic elemental metals by 0.005 eV (5%) on average, and at most by 0.02. Larger cells weren't tried in compounds. A search with three times the starts and no symmetry changed one of 13 cases drawn at random, none of them an interstitial, by over 0.01 eV. That was Ni in TiN, by 0.06, which can leave its site in several directions. A metal's expansion is an estimate, corrected by the finer mesh's stress and a guessed stiffness, and can differ by 0.05 Å from its relaxed structure's. Any checks and tests that are quoted were made in another program, our DFT code, on like cells. On six nonmagnetic solutes in metals, the two programs' segregation energies differed on average by 0.005 eV (6%) in r²SCAN, and 0.006 (9%) in PBEsol and RPBE.", "doubts": ["Some of these results are doubtful; see the notes after them."], "segregation_energy_on_the_site_nearest_the_fault's_middle_eV": {"r2SCAN": -0.158, "PBEsol": -0.12, "RPBE": -0.107}, "agreement": "The methods agree on the sign. They span 0.051, or 40% of their mean size.", "lowest_site_near_the_fault": {"height_ang": -2.33, "segregation_energy_eV": {"r2SCAN": -0.197, "PBEsol": -0.222, "RPBE": -0.193}}, "sites": [{"height_ang": 0.0, "segregation_energy_eV": {"r2SCAN": -0.158, "PBEsol": -0.12, "RPBE": -0.107}, "r2SCAN": {"without_the_guest": {"neighbours_ang": "6 Al at 2.877, 6 Al at 2.891"}, "neighbours_ang": "2 Al at 2.316, 4 Al at 2.627, 2 Al at 2.858, 2 Al at 3.330, 2 Sc at 3.450", "move_off_the_site_ang": 0.82, "bader_charge_e": -2.0, "segregation_on_the_coarser_mesh_eV": -0.122}}, {"height_ang": -2.33, "segregation_energy_eV": {"r2SCAN": -0.197, "PBEsol": -0.222, "RPBE": -0.193}, "r2SCAN": {"without_the_guest": {"neighbours_ang": "6 Al at 2.889, 3 Al at 2.898, 3 Al at 2.913"}, "neighbours_ang": "2 Al at 2.404, 2 Al at 2.439, 1 Al at 2.789, 2 Al at 2.841, 1 Al at 2.875, 2 Al at 3.360, 1 Sc at 3.375, 2 Al at 3.419", "move_off_the_site_ang": 0.75, "bader_charge_e": -2.0, "segregation_on_the_coarser_mesh_eV": -0.193}}, {"height_ang": -4.69, "segregation_energy_eV": {"r2SCAN": 0.034}, "r2SCAN": {"without_the_guest": {"neighbours_ang": "3 Al at 2.878, 6 Al at 2.889, 3 Al at 2.896"}, "neighbours_ang": "2 Al at 2.378, 2 Al at 2.440, 1 Al at 2.742, 2 Al at 2.857, 1 Al at 2.912, 1 Sc at 3.357, 2 Al at 3.393, 2 Al at 3.463", "move_off_the_site_ang": 0.77, "bader_charge_e": -2.1, "segregation_on_the_coarser_mesh_eV": 0.054}}, {"height_ang": -7.06, "role": "the reference", "stands_at_eV": 0.0, "r2SCAN": {"without_the_guest": {"neighbours_ang": "9 Al at 2.888, 3 Al at 2.892"}, "neighbours_ang": "2 Al at 2.416, 2 Al at 2.421, 1 Al at 2.813, 3 Al at 2.847, 1 Sc at 3.378, 2 Al at 3.390, 2 Al at 3.405", "move_off_the_site_ang": 0.75, "bader_charge_e": -2.0}}], "clean_fault_r2SCAN": {"energy_mJ_per_m2": 70.6, "expansion_along_the_normal_ang": -0.05, "volume_for_each_site_ang3": 17.01}, "perfect_crystal_r2SCAN": {"space_group": "Pm-3m (221)", "unstrained_cell_to_which_the_indices_refer": {"a_ang": 4.086, "b_ang": 4.086, "c_ang": 4.086, "alpha": 90.0, "beta": 90.0, "gamma": 90.0}, "bulk_modulus_at_fixed_shape_and_sites_GPa": 94}, "structures_r2SCAN": {"about": "The atoms are those nearest the guest, in Å from it, with z along the fault's normal.", "cell_ang": [[8.668, -5.004, 0.0], [0.0, 10.009, 0.0], [0.0, 0.0, 32.944]], "at_a_height_of_0.0_ang": ["Ni 0.000 0.000 0.000", "Al 0.724 2.200 0.000", "Al 2.268 -0.473 0.000", "Al -0.713 1.194 -2.229", "Al 0.678 -1.214 -2.229", "Al 0.678 -1.214 2.229", "Al -0.713 1.194 2.229", "Al 0.703 -2.771 0.000", "Al -2.048 1.994 0.000", "Al -2.132 -1.231 -2.243", "Al -2.132 -1.231 2.243", "Sc 2.209 1.275 -2.323", "Sc 2.209 1.275 2.323", "Al -2.175 -2.827 0.000", "Al -3.535 -0.471 0.000", "Al 3.737 2.157 0.000", "Al 3.622 -1.234 -2.332", "Al 3.622 -1.234 2.332", "Al 0.743 3.754 -2.332", "Al 0.743 3.754 2.332", "Sc -0.720 -3.790 -2.330", "Sc -0.720 -3.790 2.330", "Sc -3.642 1.271 -2.330", "Sc -3.642 1.271 2.330", "Al -0.712 4.476 0.000", "Al 3.520 -2.855 0.000", "Al 0.725 0.418 -4.646", "Al 0.725 0.418 4.646", "Al -2.147 3.721 -2.316", "Al -2.147 3.721 2.316"], "at_the_reference": ["Ni 0.000 0.000 0.000", "Al 2.360 -0.310 0.414", "Al 0.911 2.199 0.414", "Al -0.526 1.362 -1.931", "Al 0.916 -1.137 -1.931", "Al 0.827 0.478 2.645", "Al 0.839 -2.687 0.418", "Al -1.908 2.070 0.418", "Al -1.901 -1.098 -1.815", "Sc 2.394 1.382 -1.942", "Al -0.564 -1.946 2.718", "Al -1.967 0.484 2.718", "Al -1.960 -2.749 0.435", "Al -3.361 -0.323 0.435", "Sc 2.375 -2.001 2.788", "Sc -0.545 3.057 2.788", "Sc -0.532 -3.674 -1.940", "Sc -3.447 1.376 -1.940", "Al 3.807 2.198 0.424", "Al 0.926 0.534 -4.290", "Al 3.809 -1.131 -1.941", "Al 0.925 3.864 -1.941", "Al 3.778 0.506 2.762", "Al 2.327 3.019 2.762", "Al -1.970 3.845 -1.928", "Al 2.345 -3.628 -1.928", "Al -0.528 -1.971 -4.271", "Al -1.971 0.529 -4.271", "Al -0.539 4.694 0.416", "Al 3.795 -2.814 0.416"]}, "notes_on_the_results": {"doubts": ["The two farthest sites differ by 0.034 eV, or 17% of the largest energy near the fault, so the reference is that uncertain.", "The guest lies 0.75 Å off its site at the reference, and not every direction was tried at each site. "]}, "run_times": ["r²SCAN relaxation of the perfect crystal, in VASP (4 atoms): 449 s on 16 vCPUs (AMD EPYC).", "a search of a boundary's structures on the learned potential PET-MAD (56 atoms): 53 s on 16 vCPUs (AMD EPYC).", "r²SCAN relaxation of a fault, with single points of it and of the perfect crystal, in VASP (56 atoms): 11,438 s on 32 vCPUs (AMD EPYC).", "a search of a guest's sites and forms on the learned potential PET-MAD (168 atoms): 80 s on 16 vCPUs (AMD EPYC).", "r²SCAN runs of the wide cell without a guest, in VASP, 2 runs (168 atoms): 3,470 to 6,261 s each on 32 vCPUs (AMD EPYC).", "r²SCAN relaxation and single point of a guest at one site, in VASP, 8 runs (168 atoms): 7,340 to 16,669 s each on 32 vCPUs (AMD EPYC, Intel Xeon).", "PBEsol search for the perfect crystal's volume, in VASP (4 atoms): 79 s on 16 vCPUs (AMD EPYC).", "PBEsol single points on r²SCAN's structures, in VASP, 3 runs (168 atoms): 6,991 to 9,628 s each on 32 vCPUs (AMD EPYC, Intel Xeon).", "RPBE search for the perfect crystal's volume, in VASP (4 atoms): 104 s on 16 vCPUs (AMD EPYC).", "RPBE single points on r²SCAN's structures, in VASP, 3 runs (168 atoms): 5,863 to 9,597 s each on 32 vCPUs (AMD EPYC, Intel Xeon)."]}